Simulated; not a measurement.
{"material": "Cmc2₁ BaMgF₄(010) on R3m MoS₂(0001)", "family": "junctions of semiconductors and insulators", "design": {"substrate": "MoS2 R3m", "film": "BaMgF4", "fit": 1}, "method": "One abrupt interface between two stoichiometric slabs in vacuum, at 0 K, with the film strained to the substrate. Indices are on the axes of each space group's standard setting. Each crystal was relaxed beforehand in r²SCAN+rVV10 in VASP. The learned potential PET-MAD ranked its faces and endings, and with D3 chose the arrangement, and but for magnetic metals and some other magnets set the film's thinning and inner displacements and each slab's far face, which DFT holds as they are. r²SCAN+rVV10 in our DFT code (PAW, 480 eV, dipole correction) relaxed up to 6 Å on each side of the interface, and the same atoms of each slab alone, for up to three pairs of endings. The values are those of the pair with the highest work of separation less the cost of its two cuts, which is the potential's less what the bare slabs gain in DFT. Band edges are those of the unstrained bulk crystals in HSE06, plus any spin–orbit shift from r²SCAN in VASP, lined up by the atoms' potentials in each slab's middle, and followed to the interface along any field there.", "check_against_measurements": {"summary": "The valence offsets were compared with published measurements on 103 pairs, whatever face was measured, and the conduction offsets on 40, many of them derived from measured gaps. They were 0.91 and 0.93 eV off (root mean square). Half of the valence offsets were within 0.38 eV, but 19 missed by over 1 eV, and the worst by 3.9 eV. Sorted afterwards, those with a face that is said to be made neutral by a partly filled plane, or with a warning of a field, did no better than predicting no change, and those with a gap of over 6 eV were about 1.2 eV off. The work and the dipole are unchecked. About a fifth of the library was added after this comparison: most of its magnets, ordered alloys and semimetals, every crystal of over 24 atoms, and those with Pr, Nd or a noble gas.", "properties": {"valence offset": {"bar": "missed, with a mean error in a change of 0.92 eV, against a bar of 0.35 and 1.76 for predicting no change", "least_change_taken_as_resolved": "0.95 eV"}, "conduction offset": {"bar": "missed, with a mean error in a change of 0.70 eV, against a bar of 0.35 and 1.42 for predicting no change", "least_change_taken_as_resolved": "0.95 eV"}}}, "known_limit": "Our DFT code often warns that a k-mesh, which is shifted off Γ, lacks the crystal's symmetry. For 107 bulk crystals with that warning, the HSE06 gaps were within 0.1 eV of VASP's. Its effect on the slabs is untested.", "warnings": ["Nothing tests how far the two crystals would react in time, or whether this interface could be grown. Other faces, endings or oxygen contents can give very different values."], "substrate": {"formula": "MoS2", "space_group": "R3m", "lattice_lengths_A": [3.178, 3.178, 18.608], "face": "(0001)", "cells_in_the_ending": 1, "outer_planes_before_relaxing": "S, Mo at 1.6 Å", "on_the_relaxed_bare_face": "each element's outermost atom lies at a depth of 0.0 Å for S and 1.6 Å for Mo", "hse06_gap_eV": 1.41, "r2scan_rvv10_gap_without_spin_orbit_coupling_eV": 1.02, "spin_orbit_coupling_included": true, "bare_ionisation_energy_eV": 5.74, "bare_electron_affinity_eV": 4.33}, "film": {"formula": "BaMgF4", "space_group": "Cmc2_1", "lattice_lengths_A": [4.108, 14.245, 5.765], "face": "(010)", "cells_in_the_ending": 1, "outer_planes_before_relaxing": "F, F at 0.4 Å, Ba at 0.7 Å, MgF at 1.6 Å", "on_the_relaxed_bare_face": "each element's outermost atom lies at a depth of 0.0 Å for F, 0.8 Å for Ba and 1.5 Å for Mg", "note": "The lattice lengths are the unstrained crystal's, and the bare levels the strained film's.", "hse06_gap_eV": 9.46, "r2scan_rvv10_gap_without_spin_orbit_coupling_eV": 8.11, "spin_orbit_coupling_included": true, "bare_ionisation_energy_eV": 10.02, "bare_electron_affinity_eV": 0.56}, "fit": "3 cells of BaMgF₄(010) on 8 of MoS₂(0001), with [001] along [10-10], in 70.0 Å² and 204 atoms; the film is strained by +3.1% and −4.5% in the plane and +0.9% along its normal", "values": {"valence_offset_eV": -4.25, "conduction_offset_eV": 3.8, "work_of_separation_J_per_m2": 0.31, "shortest_distance_across_A": 2.98, "interface_dipole_eV": 0.04, "alignment": "straddling (type I), with the lower conduction edge in MoS₂ and the higher valence edge in MoS₂"}, "standard_errors": {}, "definitions": {"valence_offset_eV": "The film's valence edge less the substrate's.", "conduction_offset_eV": "The film's conduction edge less the substrate's.", "work_of_separation_J_per_m2": "The energy to part the interface into two relaxed slabs, with the film still strained.", "shortest_distance_across_A": "The shortest distance between an atom of the substrate and one of the film.", "interface_dipole_eV": "How far joining raises the film's levels against the substrate's, from where a common vacuum level puts them."}, "search": ["the learned potential PET-MAD, with D3's dispersion, relaxed 32 placings, and has a work of separation of 0.32 J/m² for this one", "MoS₂ ends, before relaxing and in one cell of its face, in S, Mo at 1.6 Å", "BaMgF₄ ends, before relaxing and in one cell of its face, in F, F at 0.4 Å, Ba at 0.7 Å, MgF at 1.6 Å"], "other_endings": [], "bonding": "shortest distance across 2.98 Å (F–S, the film's atom first); contacts within 1.17 times their covalent radii and 0.7 Å of both atoms' shortest: Ba–S 4.3 per nm² at 3.49–3.64 Å", "structure": {"cell_A": [[0.0, 5.504, 0.0], [-12.71, 0.0, 0.0], [0.0, 0.0, 57.6]], "symbols": "S Mo S S Mo S S Mo S S Mo S S Mo S S Mo S S Mo S S Mo S S Mo S S Mo S S Mo S S Mo S S Mo S S Mo S S Mo S S Mo S S Mo S S Mo S S Mo S S Mo S S Mo S S Mo S S Mo S S Mo S S Mo S S Mo S S Mo S S Mo S S Mo S S Mo S S Mo S S Mo S F F Ba Mg F F F F Mg Ba F F F F Ba Mg F F F F Mg Ba F F F F Ba Mg F F F F Mg Ba F F F F Ba Mg F F F F Mg Ba F F F F Ba Mg F F F F Mg Ba F F F F Ba Mg F F F F Mg Ba F F F F Ba Mg F F F F Mg Ba F F F F Ba Mg F F F F Mg Ba F F F F Ba Mg F F F F Mg Ba F F", "substrate_atoms": 96, "positions_from_the_learned_potential_A": [[-7.95, 0.93, 6.7], [-7.95, 2.76, 8.26], [-7.95, 0.93, 9.81], [-9.53, 0.0, 12.85], [-9.53, 1.83, 14.4], [-9.53, 0.0, 15.96], [-9.53, 1.83, 19.05], [-7.94, 0.92, 20.6], [-9.53, 1.83, 22.16], [-7.94, 0.92, 25.16], [-7.94, 2.75, 26.72], [-7.95, 0.93, 28.28], [-9.53, 3.68, 6.7], [-9.54, 0.01, 8.26], [-9.53, 3.68, 9.81], [-11.12, 2.75, 12.85], [-11.12, 4.59, 14.4], [-11.12, 2.75, 15.96], [-11.12, 4.59, 19.05], [-9.53, 3.67, 20.6], [-11.12, 4.59, 22.16], [-9.53, 3.68, 25.18], [-9.54, 0.02, 26.72], [-9.53, 3.68, 28.27], [-4.77, 0.93, 6.7], [-4.77, 2.76, 8.26], [-4.77, 0.93, 9.81], [-6.36, 0.0, 12.85], [-6.36, 1.83, 14.4], [-6.36, 0.0, 15.96], [-6.36, 1.83, 19.05], [-4.77, 0.92, 20.6], [-6.36, 1.83, 22.16], [-4.77, 0.92, 25.16], [-4.77, 2.74, 26.71], [-4.77, 0.93, 28.28], [-6.36, 3.68, 6.7], [-6.36, 0.01, 8.26], [-6.36, 3.68, 9.81], [-7.94, 2.75, 12.85], [-7.94, 4.59, 14.4], [-7.94, 2.75, 15.96], [-7.94, 4.59, 19.05], [-6.36, 3.67, 20.6], [-7.94, 4.59, 22.16], [-6.35, 3.67, 25.16], [-6.35, 0.01, 26.72], [-6.34, 3.67, 28.26], [-1.59, 0.93, 6.7], [-1.59, 2.76, 8.26], [-1.59, 0.93, 9.81], [-3.18, 0.0, 12.85], [-3.18, 1.83, 14.4], [-3.18, 0.0, 15.96], [-3.18, 1.83, 19.05], [-1.59, 0.92, 20.6], [-3.18, 1.83, 22.16], [-1.59, 0.92, 25.16], [-1.6, 2.75, 26.72], [-1.59, 0.93, 28.28], [-3.18, 3.68, 6.7], [-3.18, 0.01, 8.26], [-3.18, 3.68, 9.81], [-4.77, 2.75, 12.85], [-4.77, 4.59, 14.4], [-4.77, 2.75, 15.96], [-4.77, 4.59, 19.05], [-3.18, 3.67, 20.6], [-4.77, 4.59, 22.16], [-3.18, 3.67, 25.16], [-3.18, 0.01, 26.72], [-3.19, 3.67, 28.26], [-11.12, 0.93, 6.7], [-11.12, 2.76, 8.26], [-11.12, 0.93, 9.81], [-0.0, 0.0, 12.85], [-0.0, 1.83, 14.4], [-12.71, 0.0, 15.96], [-0.0, 1.83, 19.05], [-11.12, 0.92, 20.6], [-12.71, 1.83, 22.16], [-11.12, 0.93, 25.16], [-11.12, 2.75, 26.72], [-11.12, 0.93, 28.27], [-0.0, 3.68, 6.7], [-0.0, 0.01, 8.26], [-0.0, 3.68, 9.81], [-1.59, 2.75, 12.85], [-1.59, 4.59, 14.4], [-1.59, 2.75, 15.96], [-1.59, 4.59, 19.05], [-0.0, 3.67, 20.6], [-1.59, 4.59, 22.16], [-0.0, 3.68, 25.18], [-0.0, 0.02, 26.72], [-0.01, 3.68, 28.27], [-7.02, 2.25, 50.9], [-7.02, 5.03, 50.53], [-4.9, 0.88, 50.05], [-7.02, 3.49, 49.43], [-4.9, 3.5, 49.3], [-7.02, 1.83, 48.36], [-7.02, 4.54, 47.79], [-4.9, 0.73, 46.93], [-7.02, 0.71, 46.8], [-4.9, 3.61, 45.98], [-7.02, 2.18, 45.59], [-7.02, 5.05, 45.25], [-4.9, 2.3, 43.71], [-9.14, 4.93, 43.37], [-7.02, 0.86, 42.98], [-4.9, 3.46, 42.16], [-7.02, 3.47, 42.05], [-4.9, 1.77, 41.21], [-4.9, 4.52, 40.57], [-7.02, 0.72, 39.72], [-4.9, 0.71, 39.62], [-7.02, 3.61, 38.8], [-4.9, 2.18, 38.41], [-9.14, 5.05, 38.07], [-7.02, 2.3, 36.53], [-7.02, 4.93, 36.19], [-4.9, 0.85, 35.78], [-7.0, 3.46, 34.97], [-4.9, 3.48, 34.89], [-7.01, 1.78, 33.99], [-6.99, 4.57, 33.41], [-9.14, 0.75, 32.5], [-7.01, 0.73, 32.35], [-9.14, 3.61, 31.73], [-7.02, 2.26, 31.24], [-7.06, 5.01, 30.88], [-11.25, 2.25, 50.9], [-11.25, 5.03, 50.53], [-9.14, 0.88, 50.05], [-11.25, 3.49, 49.43], [-9.14, 3.5, 49.3], [-11.25, 1.83, 48.36], [-11.25, 4.54, 47.79], [-9.13, 0.73, 46.93], [-11.25, 0.71, 46.8], [-9.14, 3.61, 45.98], [-11.25, 2.18, 45.59], [-11.25, 5.05, 45.25], [-9.14, 2.3, 43.71], [-0.66, 4.93, 43.37], [-11.25, 0.86, 42.98], [-9.14, 3.46, 42.16], [-11.25, 3.47, 42.05], [-9.14, 1.77, 41.21], [-9.14, 4.52, 40.57], [-11.25, 0.72, 39.72], [-9.14, 0.71, 39.62], [-11.25, 3.61, 38.8], [-9.14, 2.18, 38.41], [-0.66, 5.05, 38.07], [-11.25, 2.3, 36.53], [-11.25, 4.93, 36.19], [-9.13, 0.85, 35.78], [-11.26, 3.46, 34.98], [-9.13, 3.48, 34.85], [-11.26, 1.79, 33.98], [-11.26, 4.58, 33.42], [-0.66, 0.75, 32.49], [-11.26, 0.73, 32.35], [-0.66, 3.62, 31.71], [-11.26, 2.26, 31.24], [-11.25, 4.99, 30.89], [-2.78, 2.25, 50.9], [-2.78, 5.03, 50.53], [-0.66, 0.88, 50.05], [-2.78, 3.49, 49.43], [-0.66, 3.5, 49.3], [-2.78, 1.83, 48.36], [-2.78, 4.54, 47.79], [-0.66, 0.73, 46.93], [-2.78, 0.71, 46.8], [-0.66, 3.61, 45.98], [-2.78, 2.18, 45.59], [-2.78, 5.05, 45.25], [-0.66, 2.3, 43.71], [-4.9, 4.93, 43.37], [-2.78, 0.86, 42.98], [-0.66, 3.46, 42.16], [-2.78, 3.47, 42.05], [-0.66, 1.77, 41.21], [-0.66, 4.52, 40.57], [-2.78, 0.72, 39.72], [-0.66, 0.71, 39.62], [-2.78, 3.61, 38.8], [-0.66, 2.18, 38.41], [-4.9, 5.05, 38.07], [-2.78, 2.3, 36.53], [-2.78, 4.93, 36.19], [-0.67, 0.85, 35.78], [-2.8, 3.46, 34.97], [-0.67, 3.48, 34.86], [-2.79, 1.78, 33.99], [-2.8, 4.57, 33.4], [-4.9, 0.75, 32.44], [-2.79, 0.73, 32.35], [-4.9, 3.64, 31.57], [-2.78, 2.26, 31.24], [-2.75, 5.02, 30.88]], "relaxed_positions_A": [[-7.95, 0.93, 6.7], [-7.95, 2.76, 8.26], [-7.95, 0.93, 9.81], [-9.53, 0.0, 12.85], [-9.53, 1.83, 14.4], [-9.53, 0.0, 15.96], [-9.53, 1.83, 19.05], [-7.94, 0.92, 20.6], [-9.53, 1.83, 22.16], [-7.95, 0.91, 25.2], [-7.94, 2.74, 26.75], [-7.95, 0.92, 28.31], [-9.53, 3.68, 6.7], [-9.54, 0.01, 8.26], [-9.53, 3.68, 9.81], [-11.12, 2.75, 12.85], [-11.12, 4.59, 14.4], [-11.12, 2.75, 15.96], [-11.12, 4.59, 19.05], [-9.53, 3.67, 20.6], [-11.12, 4.59, 22.16], [-9.53, 3.67, 25.21], [-9.54, 0.01, 26.76], [-9.53, 3.67, 28.3], [-4.77, 0.93, 6.7], [-4.77, 2.76, 8.26], [-4.77, 0.93, 9.81], [-6.36, 0.0, 12.85], [-6.36, 1.83, 14.4], [-6.36, 0.0, 15.96], [-6.36, 1.83, 19.05], [-4.77, 0.92, 20.6], [-6.36, 1.83, 22.16], [-4.77, 0.91, 25.2], [-4.77, 2.74, 26.74], [-4.77, 0.91, 28.32], [-6.36, 3.68, 6.7], [-6.36, 0.01, 8.26], [-6.36, 3.68, 9.81], [-7.94, 2.75, 12.85], [-7.94, 4.59, 14.4], [-7.94, 2.75, 15.96], [-7.94, 4.59, 19.05], [-6.36, 3.67, 20.6], [-7.94, 4.59, 22.16], [-6.36, 3.67, 25.2], [-6.36, 0.0, 26.76], [-6.35, 3.66, 28.29], [-1.59, 0.93, 6.7], [-1.59, 2.76, 8.26], [-1.59, 0.93, 9.81], [-3.18, 0.0, 12.85], [-3.18, 1.83, 14.4], [-3.18, 0.0, 15.96], [-3.18, 1.83, 19.05], [-1.59, 0.92, 20.6], [-3.18, 1.83, 22.16], [-1.59, 0.91, 25.2], [-1.59, 2.74, 26.75], [-1.59, 0.92, 28.31], [-3.18, 3.68, 6.7], [-3.18, 0.01, 8.26], [-3.18, 3.68, 9.81], [-4.77, 2.75, 12.85], [-4.77, 4.59, 14.4], [-4.77, 2.75, 15.96], [-4.77, 4.59, 19.05], [-3.18, 3.67, 20.6], [-4.77, 4.59, 22.16], [-3.18, 3.67, 25.2], [-3.18, -0.0, 26.76], [-3.19, 3.66, 28.29], [-11.12, 0.93, 6.7], [-11.12, 2.76, 8.26], [-11.12, 0.93, 9.81], [0.0, 0.0, 12.85], [0.0, 1.83, 14.4], [-12.71, 0.0, 15.96], [0.0, 1.83, 19.05], [-11.12, 0.92, 20.6], [-12.71, 1.83, 22.16], [-11.12, 0.92, 25.2], [-11.12, 2.75, 26.76], [-11.12, 0.92, 28.31], [-0.0, 3.68, 6.7], [-0.0, 0.01, 8.26], [-0.0, 3.68, 9.81], [-1.59, 2.75, 12.85], [-1.59, 4.59, 14.4], [-1.59, 2.75, 15.96], [-1.59, 4.59, 19.05], [0.0, 3.67, 20.6], [-1.59, 4.59, 22.16], [-0.0, 3.67, 25.21], [0.0, 0.01, 26.76], [-0.01, 3.67, 28.3], [-7.02, 2.25, 50.9], [-7.02, 5.03, 50.53], [-4.9, 0.88, 50.05], [-7.02, 3.49, 49.44], [-4.9, 3.51, 49.3], [-7.02, 1.83, 48.37], [-7.02, 4.55, 47.79], [-4.9, 0.74, 46.93], [-7.02, 0.72, 46.81], [-4.9, 3.61, 45.98], [-7.02, 2.18, 45.59], [-7.02, 5.06, 45.25], [-4.9, 2.31, 43.71], [-9.14, 4.93, 43.37], [-7.02, 0.86, 42.99], [-4.9, 3.46, 42.16], [-7.02, 3.48, 42.06], [-4.9, 1.77, 41.21], [-4.9, 4.52, 40.57], [-7.02, 0.73, 39.73], [-4.9, 0.71, 39.62], [-7.02, 3.61, 38.8], [-4.9, 2.18, 38.41], [-9.14, 5.06, 38.07], [-7.02, 2.31, 36.53], [-7.02, 4.93, 36.19], [-4.9, 0.85, 35.79], [-7.0, 3.47, 34.98], [-4.9, 3.48, 34.89], [-7.01, 1.79, 34.0], [-6.99, 4.58, 33.42], [-9.14, 0.76, 32.52], [-7.01, 0.74, 32.36], [-9.14, 3.61, 31.78], [-7.02, 2.27, 31.26], [-7.06, 5.01, 30.9], [-11.25, 2.25, 50.9], [-11.25, 5.03, 50.53], [-9.14, 0.88, 50.05], [-11.25, 3.49, 49.44], [-9.14, 3.51, 49.3], [-11.25, 1.83, 48.37], [-11.25, 4.55, 47.79], [-9.13, 0.74, 46.93], [-11.25, 0.72, 46.81], [-9.14, 3.61, 45.98], [-11.25, 2.18, 45.59], [-11.25, 5.06, 45.25], [-9.14, 2.31, 43.71], [-0.66, 4.93, 43.37], [-11.25, 0.86, 42.99], [-9.14, 3.46, 42.16], [-11.25, 3.48, 42.06], [-9.14, 1.77, 41.21], [-9.14, 4.52, 40.57], [-11.25, 0.73, 39.73], [-9.14, 0.71, 39.62], [-11.25, 3.61, 38.8], [-9.14, 2.18, 38.41], [-0.66, 5.06, 38.07], [-11.25, 2.31, 36.53], [-11.25, 4.93, 36.19], [-9.13, 0.85, 35.78], [-11.26, 3.47, 34.98], [-9.13, 3.49, 34.85], [-11.25, 1.8, 33.99], [-11.26, 4.59, 33.44], [-0.66, 0.76, 32.52], [-11.25, 0.73, 32.36], [-0.66, 3.62, 31.76], [-11.25, 2.26, 31.25], [-11.25, 4.98, 30.92], [-2.78, 2.25, 50.9], [-2.78, 5.03, 50.53], [-0.66, 0.88, 50.05], [-2.78, 3.49, 49.44], [-0.66, 3.51, 49.3], [-2.78, 1.83, 48.37], [-2.78, 4.55, 47.79], [-0.66, 0.74, 46.93], [-2.78, 0.72, 46.81], [-0.66, 3.61, 45.98], [-2.78, 2.18, 45.59], [-2.78, 5.06, 45.25], [-0.66, 2.31, 43.71], [-4.9, 4.93, 43.37], [-2.78, 0.86, 42.99], [-0.66, 3.46, 42.16], [-2.78, 3.48, 42.06], [-0.66, 1.77, 41.21], [-0.66, 4.52, 40.57], [-2.78, 0.73, 39.73], [-0.66, 0.71, 39.62], [-2.78, 3.61, 38.8], [-0.66, 2.18, 38.41], [-4.9, 5.06, 38.07], [-2.78, 2.31, 36.53], [-2.78, 4.93, 36.19], [-0.67, 0.85, 35.78], [-2.8, 3.47, 34.98], [-0.67, 3.49, 34.85], [-2.78, 1.79, 34.0], [-2.81, 4.58, 33.42], [-4.9, 0.76, 32.46], [-2.78, 0.74, 32.36], [-4.9, 3.64, 31.63], [-2.77, 2.27, 31.26], [-2.75, 5.02, 30.9]], "largest_force_eV_per_A": 0.062}, "run_times": ["structure search with the learned potential PET-MAD and D3 (204 atoms): 313 s on 16 vCPUs (AMD EPYC).", "r²SCAN+rVV10 potentials and edges of a bulk crystal in our DFT code, 2 runs (3 to 12 atoms): 6 to 9 s each on 16 vCPUs (AMD EPYC).", "HSE06 band edges of a bulk crystal in our DFT code, 2 runs (3 to 12 atoms): 13 to 17 s each on 16 vCPUs (AMD EPYC).", "r²SCAN+rVV10 relaxation of a slab in our DFT code, 3 runs (96 to 204 atoms): 45 to 1,036 s each on 16 vCPUs (Intel Xeon).", "r²SCAN+rVV10 single point of a slab in our DFT code, 3 runs (96 to 204 atoms): 53 to 322 s each on 16 vCPUs (AMD EPYC, Intel Xeon)."]}